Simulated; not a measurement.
{"reaction": "HfH(CH3O)3 + AlH3 → HfH2(CH3O)2 + AlH2(CH3O)", "what": "Exchange of ligands in the gas: CH3O on Hf changes places with H on the Al of AlH3.", "about": "One reaction of two uncharged molecules in the gas. The first is a precursor for atomic layer or chemical vapour deposition, a fragment of one or the product of its earlier exchanges, and the other a co-reactant, etchant, by-product or radical that it may meet. Such reactions run where doses overlap, and are only analogues of those on a surface. The reaction was listed by rule, so the same pair may react faster in another way, and its molecules may never have been made. Each is taken as a monomer, though some, such as BH3 and many of Al's, dimerise. Formulas show which atoms are joined, and no multiple bonds.", "method": {"program": "PySCF 2.15.1, in Gaussian basis sets with density fitting. Elements beyond Kr have scalar-relativistic core potentials, and lighter ones no relativity.", "search": "The learned potential OrbMol-v2 searched each molecule's shapes, conformers and spins. It sought the path from random guesses with the bonds half made, and by drawing the free molecules together, and followed each saddle down on both sides. Isomers of one complex are taken to interconvert freely.", "structures": "The lowest few forms of each molecule and the lowest path's saddles were relaxed in ωB97X-D3(BJ), in def2-TZVP with def2-SVP on C and H. So were that path's intermediates, and the reactants' complex and the deepest one where the potential binds them by over 34 kJ/mol, in one whole spin. That functional also gave the harmonic vibrations (by finite differences), the dipoles, the Mayer bond orders and the Hirshfeld charges, whose free atoms are spherical, spin-restricted Hartree–Fock ones.", "energies": "Single points on those structures in def2-TZVPD, with no counterpoise correction. ωB97M-V is the main method, and each molecule has the spin that is lowest in it. Open shells are unrestricted, and so is a singlet saddle, pair's complex or molecule with a partly filled d shell, where ωB97X-D3(BJ) finds that lower. Those states were tested for stability only in that functional, from which the others start. The d⁰ molecules of Cr, Ru and Os were tested too, unless a doubt says otherwise, but are taken as open shells only where all four functionals prefer that by 8 kJ/mol or more, since exact exchange favours it. Other singlet molecules are restricted and untested. r²SCAN has no exact exchange, and usually puts barriers too low. Spin–orbit coupling is left out, but for the levels of free O, OH and halogen atoms, which are from separate first-order PBE0 runs in our DFT code.", "CCSD(T)": "On restricted Hartree–Fock orbitals with a frozen core, in def2-TZVPP, plus MP2's change on going to def2-QZVPP. It isn't extrapolated to a complete basis. Transition metals' outer s and p shells, and the d shells of Ga to Br and In to I, are correlated in these valence bases with no counterpoise correction, which overbinds their saddles and complexes (by up to 26 kJ/mol, or 39%, in a few tests in MP2).", "thermal_terms": "Ideal gases at 1 bar, of rigid rotors with unscaled harmonic vibrations, each in one conformer. The entropy of modes under about 100 cm⁻¹ is damped by Grimme's formula. All the methods share these terms.", "rates": "Transition-state theory from the free reactants over each saddle, with Eckart's tunnelling. That is in series with their meeting, as hard spheres 5 Å across, and with the products' parting, by detailed balance with such a meeting (or for a single product, with its falling apart at kT/h). They're forward rates, in the limit of high pressure, with any complex in a steady state. An error of 10 kJ/mol changes one eightfold at 300 °C. The shared entropies' error can be tenfold too, and isn't in the spread."}, "known_errors": ["Against measurements on small molecules, ωB97M-V missed three of our five marks. Its reaction enthalpies are off by 7 kJ/mol on average (8%) in 27 cases with no transition metal, which passed, and by 20 (24%) in 14 with one, which missed. Its 16 rates of abstraction are off threefold on average, which passed. Its 12 other rates are off twentyfold, and their changes between like cases by 106%, which missed. The worst are its only two of transition metals: Ti(NMe2)4 with NH3 is ten million times too slow, for no known reason, and Fe(CO)4 with H2, which changes spin, 20,000 times too fast. Its 20 activation energies are off by 7 kJ/mol (42%), which missed. In that order CCSD(T), which lacks that Ti case, is off by 6%, 16%, elevenfold, eightfold and 21%. Four more cases have no calculated rate. Nearly all the rates are of silanes and germanes, and none is of Mo, W, Ru, Rh or Ir, nor of an exchange between centres, a silylation, an addition to an oxo or a transfer of O.", "In 47 random cases with a rate, most of them small, a separate search from other random starts gave one over ten times higher in 1 (2%), by 300,000 times, and over ten times lower in 2.", "DFT refines only the potential's lowest saddle for a stage, unless that fails. "], "molecules": {"HfH(CH3O)3": {"spin": "singlet", "reacting_bonds": ["Hf–O 1.92 Å, order 1.02"], "charges_e": ["Hf +0.79"], "dipole_D": 2.86, "symmetry_number": 3}, "AlH3": {"spin": "singlet", "reacting_bonds": ["Al–H 1.59 Å, order 0.95"], "charges_e": ["Al +0.49"], "dipole_D": 0.0, "symmetry_number": 6}, "HfH2(CH3O)2": {"spin": "singlet", "reacting_bonds": ["Hf–H 1.87 Å, order 0.95"], "charges_e": ["Hf +0.74"], "dipole_D": 3.27, "symmetry_number": 2}, "AlH2(CH3O)": {"spin": "singlet", "reacting_bonds": ["Al–O 1.69 Å, order 1.17"], "charges_e": ["Al +0.56"], "dipole_D": 1.04, "symmetry_number": 1}}, "reaction_enthalpy_at_298_K_kJ_mol": {"ωB97M-V": 44.4, "PW6B95-D3(BJ)": 48.2, "PBE0-D3(BJ)": 48.4, "r²SCAN-D4": 47.6, "CCSD(T)": 51.0, "range": "6.6 kJ/mol, 14% of their mean size", "signs": "agree"}, "of_which_zero_point_kJ_mol": 3.4, "reaction_entropy_at_298_K_J_mol_K": 32.7, "ωB97M-V_reaction_free_energy_at_1_bar_kJ_mol": {"100 °C": 31.2, "200 °C": 26.5, "300 °C": 21.5, "400 °C": 16.4}, "paths": [{"whole_spin": "singlet", "tries": 104, "path": "The lowest found. A lower one may exist.", "stages": [{"imaginary_mode_cm-1": "306i", "enthalpy_over_the_free_reactants_at_298_K_kJ_mol": {"ωB97M-V": -49.2, "PW6B95-D3(BJ)": -60.7, "PBE0-D3(BJ)": -58.1, "r²SCAN-D4": -59.3, "CCSD(T)": -52.4, "range": "11.5 kJ/mol, 21% of their mean size", "signs": "agree"}, "of_which_zero_point_kJ_mol": 13.8, "entropy_at_298_K_J_mol_K": -160.8, "parting": ["Hf–O 1.97 Å, order 0.84", "Al–H 2.07 Å, order 0.22"], "forming": ["Hf–H 1.90 Å, order 0.75", "Al–O 2.27 Å, order 0.26"], "other_bonds_between_the_two": ["Hf–Al 2.84 Å, order 0.31", "H–Al 1.66 Å, order 0.65"], "charge_on_the_first_reactants_atoms_e": 0.16, "structure_Å": "Hf 0.00 0.00 0.00; C 3.11 -0.86 -0.59; H 3.01 -1.94 -0.40; H 3.83 -0.44 0.14; H 3.52 -0.72 -1.60; O 1.87 -0.22 -0.47; C -1.53 0.17 2.89; H -0.89 0.85 3.47; H -1.81 -0.68 3.53; H -2.44 0.71 2.58; O -0.82 -0.30 1.77; C -0.87 2.99 -1.14; H -0.01 3.43 -1.65; H -1.69 2.88 -1.87; H -1.20 3.68 -0.35; O -0.54 1.75 -0.59; H 0.26 -2.13 0.39; Al -1.30 -2.35 0.92; H -2.23 -3.23 -0.03; H -1.48 -1.00 -0.64; H -1.46 -2.72 2.46"}], "lowest_complexes_found": [{"what": "the products' complex", "enthalpy_over_the_free_reactants_at_298_K_kJ_mol": {"ωB97M-V": -153.7, "PW6B95-D3(BJ)": -146.0, "PBE0-D3(BJ)": -145.0, "r²SCAN-D4": -151.8, "range": "8.7 kJ/mol, 6% of their mean size", "signs": "agree"}, "entropy_at_298_K_J_mol_K": -164.5, "parting": ["Hf–O 2.16 Å, order 0.47", "Al–H 4.11 Å, order 0.00"], "forming": ["Hf–H 1.87 Å, order 0.98", "Al–O 1.82 Å, order 0.67"], "other_bonds_between_the_two": ["O–Al 1.85 Å, order 0.61"], "charge_on_the_first_reactants_atoms_e": 0.16}, {"what": "the reactants' complex", "enthalpy_over_the_free_reactants_at_298_K_kJ_mol": {"ωB97M-V": -122.1, "PW6B95-D3(BJ)": -133.0, "PBE0-D3(BJ)": -135.6, "r²SCAN-D4": -139.0, "range": "16.9 kJ/mol, 13% of their mean size", "signs": "agree"}, "entropy_at_298_K_J_mol_K": -139.8, "parting": ["Hf–O 1.91 Å, order 1.08", "Al–H 1.68 Å, order 0.56"], "forming": ["Hf–H 2.07 Å, order 0.37", "Al–O 3.79 Å, order 0.00"], "other_bonds_between_the_two": ["Hf–Al 2.92 Å, order 0.37", "H–Al 1.68 Å, order 0.56"], "charge_on_the_first_reactants_atoms_e": 0.12}]}], "rates": {"°C": [100, 200, 300, 400], "log10_rate_constant_cm3_per_molecule_and_s": {"ωB97M-V": [-13.9, -12.4, -11.4, -10.9], "PW6B95-D3(BJ)": [-14.4, -12.8, -11.7, -11.0], "PBE0-D3(BJ)": [-14.4, -12.8, -11.7, -11.0], "r²SCAN-D4": [-14.3, -12.7, -11.7, -10.9], "CCSD(T)": [-14.8, -13.1, -12.0, -11.2], "range": [0.9, 0.7, 0.6, 0.3]}, "ωB97M-V_log10_chance_per_collision": [-4.5, -3.0, -2.1, -1.6], "ωB97M-V_limited_at_300_°C_by": "the products' parting, so this is only a ceiling, and the need to line up can make the real rate far lower", "ωB97M-V_tunnelling_factor_at_the_highest_saddle": [1.0, 1.0, 1.0, 1.0]}, "doubts": ["Some of these results are doubtful; see the notes after them."], "notes_on_the_results": {"doubts": ["Its highest saddle lies below the free reactants in electronic energy, where transition-state theory overstates the rate. No barrier was sought on the way into the complex before it.", "At 100 °C and 1 bar a complex's free energy in ωB97M-V is 93 kJ/mol under both the free reactants' and the products'. So once collisions have cooled it the pair can be held there, and the products may come far more slowly than this rate, which counts only free reactants."]}, "run_times": ["search over shapes, conformers and spins, with the learned potential OrbMol-v2, 4 runs (4 to 17 atoms): 13 to 34 s each on 4 vCPUs (Intel Xeon).", "ωB97X-D3(BJ) relaxations and vibrations, and single points in four functionals, in PySCF, 2 runs (13 to 17 atoms): 307 to 658 s each on 8 vCPUs (AMD EPYC).", "ωB97X-D3(BJ) relaxations and vibrations, and single points in four functionals, in PySCF, 2 runs (4 to 8 atoms): 15 to 79 s each on 4 vCPUs (AMD EPYC, Intel Xeon).", "search for a reaction's path, with the learned potential OrbMol-v2 (21 atoms): 880 s on 16 vCPUs (AMD EPYC).", "ωB97X-D3(BJ) saddle search and vibrations, and single points in four functionals, in PySCF (21 atoms): 1,404 s on 8 vCPUs (AMD EPYC).", "ωB97X-D3(BJ) relaxation of a complex, its vibrations, and single points in four functionals, in PySCF, 2 runs (21 atoms): 2,194 to 2,610 s each on 8 vCPUs (AMD EPYC).", "CCSD(T) in a triple-zeta basis, and MP2 in that and a quadruple-zeta one, in PySCF, 2 runs (17 to 21 atoms): 2,467 to 4,214 s each on 32 vCPUs (AMD EPYC, Intel Xeon).", "CCSD(T) in a triple-zeta basis, and MP2 in that and a quadruple-zeta one, in PySCF, 2 runs (4 to 8 atoms): 7 to 126 s each on 4 vCPUs (AMD EPYC, Intel Xeon).", "CCSD(T) in a triple-zeta basis, and MP2 in that and a quadruple-zeta one, in PySCF (13 atoms): 1,417 s on 16 vCPUs (Intel Xeon)."]}